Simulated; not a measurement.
{"material": "Pm-3m CoGa(111) on I4/mcm TlInSe₂(100)", "family": "metals on semiconductors and insulators", "design": {"substrate": "TlInSe2", "film": "CoGa", "fit": 1}, "method": "One abrupt interface between two stoichiometric slabs in vacuum, at 0 K, with the film strained to the substrate. Indices are on the axes of each space group's standard setting. Each crystal was relaxed beforehand in r²SCAN+rVV10 in VASP. The learned potential PET-MAD ranked its faces and endings, and with D3 chose the arrangement, and but for magnetic metals and some other magnets set the film's thinning and inner displacements and each slab's far face, which DFT holds as they are. r²SCAN+rVV10 in our DFT code (PAW, 480 eV, dipole correction) relaxed up to 6 Å on each side of the interface, and the same atoms of each slab alone, for up to three pairs of endings. The values are those of the pair with the highest work of separation less the cost of its two cuts, which is the potential's less what the bare slabs gain in DFT. Band edges are those of the unstrained bulk crystals in HSE06, plus any spin–orbit shift, lined up by the atoms' potentials in each slab's middle, and followed to the interface along any field there. The spin–orbit shifts of TlInSe₂ are HSE06's own, on that build. They're how far the whole zone's edges move, against the mean potential, when the coupling is turned on.", "check_against_measurements": {"summary": "The barriers were compared with published measurements on 249 pairs, whatever face was measured and with a pair's two barriers related by its measured gap, and were 0.45 eV off for electrons and 0.53 for holes (root mean square), with the largest misses on wide gaps. Their differences between two substrates under one metal beat predicting none, though for electrons only narrowly without the gaps of over 5 eV, but those between two metals on one substrate didn't: they were 0.44 eV off against 0.38, though 70% of those measured at 0.2 eV or more had the right sign. The works were compared with those of 62 pairs, mostly from liquid drops on ceramics or glass and then raised by 28% (the median by which the solid metals' calculated surface energies exceed their liquids' measured surface tensions), and were 0.76 J/m² too high on average, most of all on nitrides, SiC and diamond, and their differences were worse than predicting none (1.04 against 0.54 J/m²). The dipole is unchecked. Where two metals' barriers were calculated to differ by 0.65 eV or more, the measured difference was typically a third of that, so a ranking of metals is the calculation's, and may not hold in real contacts. The 25 electron barriers that were calculated at 0.6 eV or less, with 1.5 eV or more for holes, were 0.5 eV too low on average. About a fifth of the library was added after this comparison: most of its magnets, ordered alloys and semimetals, every crystal of over 24 atoms, and those with Pr, Nd or a noble gas. Eleven electron barriers with those metals, seven of them Cr's, were then 0.77 eV off, or 0.43 without Cr on BN, which was 2.2 eV too low. Three more were stopped unfinished.", "properties": {"electron barrier": {"bar": "missed, with an error in a change of substrate of 0.63 eV, against a bar of 0.40 and 1.31 for predicting no change", "least_change_taken_as_resolved": "0.65 eV"}, "hole barrier": {"bar": "missed, with an error in a change of substrate of 0.80 eV, against a bar of 0.40 and 1.71 for predicting no change", "least_change_taken_as_resolved": "0.8 eV"}}, "failed": {"a barrier's change between two metals on one substrate": "an error of 0.44 eV, against a bar of 0.40 and 0.38 for predicting no change", "work of separation": "an error in a change of 1.04 J/m², against a bar of 0.45 and 0.54 for predicting no change"}}, "known_limit": "Against measurements of liquid metals on crystals with a gap, this method's works of separation did worse than predicting no change. They are those of ideal, clean faces, and can be many times the measured ones, above all on diamond, SiC and nitrides.", "warnings": ["CoGa is taken to have no magnetic order, and so has no spin here, whether or not r²SCAN would give it a moment.", "Nothing tests how far the two crystals would react in time, or whether this interface could be grown. Other faces, endings or oxygen contents can give very different values."], "caution": "Some of these results are doubtful; see the notes after them.", "substrate": {"formula": "TlInSe2", "space_group": "I4/mcm", "lattice_lengths_A": [8.07, 8.07, 6.866], "face": "(100)", "cells_in_the_ending": 1, "outer_planes_before_relaxing": "Se₂, Tl₂In₂ at 1.4 Å, Se₂ at 2.8 Å", "on_the_relaxed_bare_face": "each element's outermost atom lies at a depth of 0.0 Å for Se, 1.4 Å for In and 1.5 Å for Tl", "hse06_gap_eV": 0.9, "r2scan_rvv10_gap_without_spin_orbit_coupling_eV": 0.93, "spin_orbit_coupling_included": true, "bare_ionisation_energy_eV": 5.74, "bare_electron_affinity_eV": 4.84}, "film": {"formula": "CoGa", "space_group": "Pm-3m", "lattice_lengths_A": [2.836, 2.836, 2.836], "face": "(111)", "cells_in_the_ending": 1, "outer_planes_before_relaxing": "Co, Ga at 0.8 Å, Co at 1.6 Å, Ga at 2.5 Å", "on_the_relaxed_bare_face": "each element's outermost atom lies at a depth of 0.0 Å for Co and 0.5 Å for Ga", "note": "The lattice lengths are the unstrained crystal's, and the bare levels the strained film's.", "bare_work_function_eV": 4.52}, "fit": "4 cells of CoGa(111) on 1 of TlInSe₂(100), with [1-21] along [001], in 55.4 Å² and 112 atoms; the film is strained by +0.6% and −1.1% in the plane and +0.4% along its normal", "values": {"electron_barrier_eV": 0.29, "hole_barrier_eV": 0.61, "work_of_separation_J_per_m2": 1.65, "shortest_distance_across_A": 2.29, "interface_dipole_eV": -0.61}, "standard_errors": {}, "definitions": {"electron_barrier_eV": "The substrate's conduction edge less the Fermi level.", "hole_barrier_eV": "The Fermi level less the substrate's valence edge.", "work_of_separation_J_per_m2": "The energy to part the interface into two relaxed slabs, with the film still strained.", "shortest_distance_across_A": "The shortest distance between an atom of the substrate and one of the film.", "interface_dipole_eV": "How far joining raises the film's levels against the substrate's, from where a common vacuum level puts them."}, "search": ["the learned potential PET-MAD, with D3's dispersion, relaxed 32 placings of 2 pairs of endings, and has a work of separation of 1.66 J/m² for this one", "TlInSe₂ ends, before relaxing and in one cell of its face, in Se₂, Tl₂In₂ at 1.4 Å, Se₂ at 2.8 Å", "CoGa ends, before relaxing and in one cell of its face, in Co, Ga at 0.8 Å, Co at 1.6 Å, Ga at 2.5 Å"], "other_endings": null, "bonding": "shortest distance across 2.29 Å (Co–Se, the film's atom first); contacts within 1.17 times their covalent radii and 0.7 Å of both atoms' shortest: Co–Se 14.4 per nm² at 2.29–2.45 Å, Co–In 3.6 per nm² at 2.65 Å, Co–Tl 7.2 per nm² at 2.76–2.87 Å, Ga–Se 3.6 per nm² at 2.81 Å, Ga–Tl 3.6 per nm² at 3.02 Å", "structure": {"cell_A": [[6.866, 0.0, 0.0], [0.0, 8.07, 0.0], [0.0, 0.0, 50.4]], "symbols": "Se Se Tl Tl In In Se Se Se Se Tl Tl In In Se Se Se Se Tl Tl In In Se Se Se Se Tl Tl In In Se Se Se Se Tl Tl In In Se Se Se Se Tl Tl In In Se Se Ga Co Ga Co Ga Co Ga Co Ga Co Ga Co Ga Co Ga Co Ga Co Ga Co Ga Co Ga Co Ga Co Ga Co Ga Co Ga Co Ga Co Ga Co Ga Co Ga Co Ga Co Ga Co Ga Co Ga Co Ga Co Ga Co Ga Co Ga Co Ga Co Ga Co Ga Co Ga Co", "substrate_atoms": 48, "positions_from_the_learned_potential_A": [[3.42, 6.63, 7.23], [6.86, 1.44, 7.23], [1.71, 4.06, 8.71], [5.14, 4.01, 8.71], [1.71, 0.01, 8.53], [5.14, 8.07, 8.52], [3.43, 1.41, 9.97], [6.86, 6.66, 9.96], [0.0, 2.64, 11.23], [3.43, 5.43, 11.23], [5.15, 0.0, 12.63], [1.72, 0.0, 12.63], [5.15, 4.04, 12.63], [1.72, 4.04, 12.63], [0.0, 5.44, 14.03], [3.43, 2.63, 14.03], [3.43, 6.67, 15.26], [0.0, 1.4, 15.26], [1.72, 4.04, 16.66], [5.15, 4.04, 16.66], [1.72, 0.0, 16.66], [5.15, 0.0, 16.66], [3.43, 1.4, 18.06], [0.0, 6.67, 18.06], [6.87, 2.63, 19.3], [3.43, 5.44, 19.3], [5.15, 0.0, 20.7], [1.72, 0.0, 20.7], [5.15, 4.04, 20.7], [1.72, 4.04, 20.7], [0.0, 5.44, 22.1], [3.43, 2.63, 22.1], [3.43, 6.67, 23.33], [0.0, 1.4, 23.33], [1.72, 4.04, 24.73], [5.15, 4.04, 24.73], [1.72, 0.0, 24.73], [5.15, 0.0, 24.73], [3.42, 1.3, 26.24], [6.85, 6.76, 26.22], [6.82, 2.85, 27.15], [3.39, 5.21, 27.16], [0.79, 0.52, 29.25], [4.21, 7.57, 29.22], [5.78, 5.02, 28.28], [2.35, 3.03, 28.28], [1.36, 5.14, 30.12], [4.79, 2.92, 30.11], [2.33, 7.06, 43.17], [1.19, 1.0, 42.31], [0.05, 3.02, 41.65], [2.34, 7.06, 40.68], [1.2, 1.0, 39.92], [0.06, 3.02, 39.09], [2.35, 7.06, 38.27], [1.22, 1.0, 37.47], [0.07, 3.02, 36.65], [2.36, 7.05, 35.85], [1.22, 1.01, 35.03], [0.09, 3.03, 34.2], [2.36, 7.03, 33.42], [1.22, 0.95, 32.64], [0.26, 2.86, 31.69], [5.7, 1.04, 31.07], [2.33, 3.02, 43.17], [1.19, 5.04, 42.31], [0.05, 7.06, 41.65], [2.34, 3.02, 40.68], [1.2, 5.04, 39.92], [0.06, 7.06, 39.09], [2.35, 3.02, 38.27], [1.22, 5.04, 37.47], [0.07, 7.06, 36.65], [2.37, 3.03, 35.83], [1.23, 5.03, 35.0], [0.08, 7.04, 34.24], [2.4, 3.02, 33.36], [1.25, 5.0, 32.51], [6.83, 7.08, 31.72], [6.01, 4.83, 30.93], [5.76, 1.0, 43.17], [4.62, 3.02, 42.31], [3.49, 5.04, 41.65], [5.77, 1.0, 40.68], [4.64, 3.02, 39.92], [3.49, 5.04, 39.09], [5.79, 1.0, 38.27], [4.65, 3.02, 37.47], [3.5, 5.04, 36.65], [5.79, 1.01, 35.85], [4.66, 3.03, 35.0], [3.52, 5.03, 34.2], [5.79, 1.03, 33.42], [4.68, 3.06, 32.51], [3.7, 5.2, 31.68], [2.57, 3.24, 30.93], [5.76, 5.04, 43.17], [4.62, 7.06, 42.31], [3.49, 1.0, 41.65], [5.77, 5.04, 40.68], [4.64, 7.06, 39.92], [3.49, 1.0, 39.09], [5.79, 5.04, 38.27], [4.65, 7.06, 37.47], [3.5, 1.0, 36.65], [5.8, 5.03, 35.83], [4.65, 7.05, 35.03], [3.51, 1.02, 34.24], [5.83, 5.04, 33.36], [4.65, 7.11, 32.64], [3.4, 0.97, 31.72], [2.27, 7.02, 31.08]], "relaxed_positions_A": [[3.42, 6.63, 7.23], [6.86, 1.44, 7.23], [1.71, 4.06, 8.71], [5.14, 4.01, 8.71], [1.71, 0.01, 8.53], [5.14, 8.07, 8.52], [3.43, 1.41, 9.97], [6.86, 6.66, 9.96], [0.0, 2.64, 11.23], [3.43, 5.43, 11.23], [5.15, 0.0, 12.63], [1.72, 0.0, 12.63], [5.15, 4.04, 12.63], [1.72, 4.04, 12.63], [0.0, 5.44, 14.03], [3.43, 2.63, 14.03], [3.43, 6.67, 15.26], [0.0, 1.4, 15.26], [1.72, 4.04, 16.66], [5.15, 4.04, 16.66], [1.72, 0.0, 16.66], [5.15, 0.0, 16.66], [3.43, 1.4, 18.06], [0.0, 6.67, 18.06], [6.87, 2.63, 19.3], [3.43, 5.44, 19.3], [5.15, 0.0, 20.7], [1.72, 0.0, 20.7], [5.15, 4.04, 20.7], [1.72, 4.04, 20.7], [0.0, 5.44, 22.1], [3.43, 2.63, 22.1], [3.43, 6.67, 23.33], [0.0, 1.4, 23.33], [1.72, 4.04, 24.73], [5.15, 4.04, 24.73], [1.72, 0.0, 24.73], [5.15, 0.0, 24.73], [3.41, 1.33, 26.2], [6.85, 6.74, 26.2], [6.84, 2.86, 27.15], [3.4, 5.2, 27.15], [0.79, 0.51, 29.22], [4.22, 7.56, 29.22], [5.79, 5.0, 28.3], [2.35, 3.07, 28.3], [1.36, 5.16, 30.12], [4.79, 2.9, 30.12], [2.33, 7.06, 43.22], [1.2, 1.0, 42.35], [0.06, 3.02, 41.69], [2.35, 7.06, 40.72], [1.21, 1.0, 39.96], [0.07, 3.02, 39.13], [2.36, 7.06, 38.32], [1.22, 1.0, 37.51], [0.08, 3.02, 36.69], [2.37, 7.05, 35.88], [1.22, 1.01, 35.05], [0.09, 3.03, 34.23], [2.37, 7.04, 33.44], [1.23, 0.95, 32.65], [0.26, 2.87, 31.69], [5.71, 1.05, 31.1], [2.33, 3.02, 43.22], [1.2, 5.04, 42.35], [0.06, 7.06, 41.69], [2.35, 3.02, 40.72], [1.21, 5.04, 39.96], [0.07, 7.06, 39.13], [2.36, 3.02, 38.32], [1.22, 5.04, 37.51], [0.08, 7.06, 36.69], [2.37, 3.03, 35.87], [1.23, 5.03, 35.03], [0.09, 7.04, 34.26], [2.4, 3.01, 33.37], [1.26, 5.01, 32.54], [6.84, 7.09, 31.72], [6.01, 4.86, 30.94], [5.77, 1.0, 43.22], [4.63, 3.02, 42.35], [3.49, 5.04, 41.69], [5.78, 1.0, 40.72], [4.64, 3.02, 39.96], [3.5, 5.04, 39.13], [5.79, 1.0, 38.32], [4.65, 3.02, 37.51], [3.51, 5.04, 36.69], [5.8, 1.01, 35.88], [4.67, 3.03, 35.03], [3.53, 5.03, 34.23], [5.8, 1.02, 33.44], [4.69, 3.06, 32.54], [3.69, 5.19, 31.69], [2.58, 3.2, 30.94], [5.77, 5.04, 43.22], [4.63, 7.06, 42.35], [3.49, 1.0, 41.69], [5.78, 5.04, 40.72], [4.64, 7.06, 39.96], [3.5, 1.0, 39.13], [5.79, 5.04, 38.32], [4.65, 7.06, 37.51], [3.51, 1.0, 36.69], [5.81, 5.03, 35.87], [4.66, 7.05, 35.05], [3.52, 1.02, 34.26], [5.83, 5.05, 33.37], [4.66, 7.11, 32.65], [3.4, 0.97, 31.72], [2.28, 7.01, 31.1]], "largest_force_eV_per_A": 0.015}, "notes_on_the_results": {"warnings": ["The joined cell has rearranged, moving an atom of Tl in TlInSe₂ by 2.6 Å, and another search could end elsewhere.", "The comparison with measurements had no search of the whole zone, and took every spin–orbit shift from r²SCAN, so it doesn't test how the edges of TlInSe₂ are found here."], "why_null": "Values of other_endings that aren't known to be sound are left out."}, "run_times": ["structure search with the learned potential PET-MAD and D3 (112 atoms): 216 s on 16 vCPUs (AMD EPYC).", "r²SCAN+rVV10 potentials and edges of a bulk crystal in our DFT code (8 atoms): 6 s on 16 vCPUs (AMD EPYC).", "HSE06 band edges of a bulk crystal in our DFT code (8 atoms): 34 s on 16 vCPUs (Intel Xeon).", "r²SCAN+rVV10 relaxation of a slab in our DFT code, 5 runs (48 to 112 atoms): 40 to 422 s each on 16 vCPUs (Intel Xeon).", "r²SCAN+rVV10 single point of a slab in our DFT code, 5 runs (48 to 112 atoms): 117 to 949 s each on 16 vCPUs (Intel Xeon).", "HSE06 band edges of TlInSe₂, at listed points and over the zone, in our DFT code (8 atoms): 14 s on 16 vCPUs (AMD EPYC).", "HSE06 band edges of TlInSe₂ over the zone, without and with spin–orbit coupling, each started from r²SCAN, in our DFT code (8 atoms): 82 s on 16 vCPUs (Intel Xeon)."]}